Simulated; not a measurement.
{"material": "F-43m InP(110) on R-3m Ba₃Nb₂O₈(01-12)", "family": "junctions of semiconductors and insulators", "design": {"substrate": "Ba3Nb2O8", "film": "InP", "fit": 1}, "method": "One abrupt interface between two stoichiometric slabs in vacuum, at 0 K, with the film strained to the substrate. Indices are on the axes of each space group's standard setting. Each crystal was relaxed beforehand in r²SCAN+rVV10 in VASP. The learned potential PET-MAD ranked its faces and endings, and with D3 chose the arrangement, and but for magnetic metals and some other magnets set the film's thinning and inner displacements and each slab's far face, which DFT holds as they are. r²SCAN+rVV10 in our DFT code (PAW, 480 eV, dipole correction) relaxed up to 6 Å on each side of the interface, and the same atoms of each slab alone, for up to three pairs of endings. The values are those of the pair with the highest work of separation less the cost of its two cuts, which is the potential's less what the bare slabs gain in DFT. Band edges are those of the unstrained bulk crystals in HSE06, plus any spin–orbit shift from r²SCAN in VASP, lined up by the atoms' potentials in each slab's middle, and followed to the interface along any field there.", "check_against_measurements": {"summary": "The valence offsets were compared with published measurements on 103 pairs, whatever face was measured, and the conduction offsets on 40, many of them derived from measured gaps. They were 0.91 and 0.93 eV off (root mean square). Half of the valence offsets were within 0.38 eV, but 19 missed by over 1 eV, and the worst by 3.9 eV. Sorted afterwards, those with a face that is said to be made neutral by a partly filled plane, or with a warning of a field, did no better than predicting no change, and those with a gap of over 6 eV were about 1.2 eV off. The work and the dipole are unchecked. About a fifth of the library was added after this comparison: most of its magnets, ordered alloys and semimetals, every crystal of over 24 atoms, and those with Pr, Nd or a noble gas.", "properties": {"valence offset": {"bar": "missed, with a mean error in a change of 0.92 eV, against a bar of 0.35 and 1.76 for predicting no change", "least_change_taken_as_resolved": "0.95 eV"}, "conduction offset": {"bar": "missed, with a mean error in a change of 0.70 eV, against a bar of 0.35 and 1.42 for predicting no change", "least_change_taken_as_resolved": "0.95 eV"}}}, "known_limit": "Our DFT code often warns that a k-mesh, which is shifted off Γ, lacks the crystal's symmetry. For 107 bulk crystals with that warning, the HSE06 gaps were within 0.1 eV of VASP's. Its effect on the slabs is untested.", "warnings": ["Nothing tests how far the two crystals would react in time, or whether this interface could be grown. Other faces, endings or oxygen contents can give very different values."], "substrate": {"formula": "Ba3Nb2O8", "space_group": "R-3m", "lattice_lengths_A": [6.006, 6.006, 21.349], "face": "(01-12)", "cells_in_the_ending": 1, "outer_planes_before_relaxing": "O, BaO at 0.4 Å, Nb at 1.3 Å, BaO₂ at 2.1 Å", "on_the_relaxed_bare_face": "each element's outermost atom lies at a depth of 0.0 Å for O, 0.6 Å for Ba and 1.4 Å for Nb", "hse06_gap_eV": 6.19, "r2scan_rvv10_gap_without_spin_orbit_coupling_eV": 5.24, "spin_orbit_coupling_included": true, "bare_ionisation_energy_eV": 6.84, "bare_electron_affinity_eV": 0.65}, "film": {"formula": "InP", "space_group": "F-43m", "lattice_lengths_A": [5.886, 5.886, 5.886], "face": "(110)", "cells_in_the_ending": 1, "outer_planes_before_relaxing": "InP, InP at 2.1 Å", "on_the_relaxed_bare_face": "each element's outermost atom lies at a depth of 0.0 Å for P and 0.7 Å for In", "note": "The lattice lengths are the unstrained crystal's, and the bare levels the strained film's.", "hse06_gap_eV": 1.38, "r2scan_rvv10_gap_without_spin_orbit_coupling_eV": 1.06, "spin_orbit_coupling_included": true, "bare_ionisation_energy_eV": 5.58, "bare_electron_affinity_eV": 4.19}, "fit": "2 cells of InP(110) on 1 of Ba₃Nb₂O₈(01-12), with [001] along [2-1-10], in 47.5 Å² and 96 atoms; the film is strained by +2.0% and −4.9% in the plane and +0.4% along its normal", "values": {"valence_offset_eV": 2.96, "conduction_offset_eV": -1.85, "work_of_separation_J_per_m2": 0.99, "shortest_distance_across_A": 2.2, "interface_dipole_eV": 1.69, "alignment": "straddling (type I), with the lower conduction edge in InP and the higher valence edge in InP"}, "standard_errors": {}, "definitions": {"valence_offset_eV": "The film's valence edge less the substrate's.", "conduction_offset_eV": "The film's conduction edge less the substrate's.", "work_of_separation_J_per_m2": "The energy to part the interface into two relaxed slabs, with the film still strained.", "shortest_distance_across_A": "The shortest distance between an atom of the substrate and one of the film.", "interface_dipole_eV": "How far joining raises the film's levels against the substrate's, from where a common vacuum level puts them."}, "search": ["the learned potential PET-MAD, with D3's dispersion, relaxed 32 placings, and has a work of separation of 0.98 J/m² for this one", "Ba₃Nb₂O₈ ends, before relaxing and in one cell of its face, in O, BaO at 0.4 Å, Nb at 1.3 Å, BaO₂ at 2.1 Å", "InP ends, before relaxing and in one cell of its face, in InP, InP at 2.1 Å"], "other_endings": [], "bonding": "shortest distance across 2.20 Å (In–O, the film's atom first); contacts within 1.17 times their covalent radii and 0.7 Å of both atoms' shortest: In–O 4.2 per nm² at 2.20–2.23 Å, P–Ba 4.2 per nm² at 3.08–3.20 Å", "structure": {"cell_A": [[6.006, 0.0, 0.0], [0.0, 7.916, 0.0], [0.0, 0.0, 56.0]], "symbols": "O Ba O Nb O O Ba O O Nb O Ba O O Ba O Nb O O Ba O O Nb O Ba O O Ba O Nb O O Ba O O Nb O Ba O O Ba O Nb O O Ba O O Nb O Ba O In P In P In P In P In P In P In P In P In P In P In P In P In P In P In P In P In P In P In P In P In P In P", "substrate_atoms": 52, "positions_from_the_learned_potential_A": [[5.46, 5.89, 7.35], [3.14, 4.95, 7.92], [5.46, 0.85, 8.31], [5.96, 7.05, 8.68], [1.66, 3.4, 9.51], [4.47, 3.59, 9.64], [3.26, 1.13, 9.79], [4.79, 6.67, 10.09], [1.79, 6.82, 9.15], [0.08, 3.26, 10.5], [5.94, 1.65, 11.39], [3.02, 5.16, 11.54], [0.24, 4.55, 11.81], [2.93, 7.82, 12.15], [6.0, 7.21, 12.5], [3.04, 2.88, 12.7], [3.0, 1.22, 13.47], [4.51, 5.68, 14.18], [1.5, 5.68, 14.18], [0.0, 3.36, 14.35], [1.5, 1.04, 14.52], [4.51, 1.04, 14.52], [3.0, 5.5, 15.24], [3.0, 3.85, 16.04], [6.01, 7.45, 16.22], [3.0, 6.83, 16.53], [0.0, 2.17, 16.85], [3.0, 1.55, 17.16], [6.01, 5.15, 17.34], [0.0, 3.49, 18.14], [1.51, 0.05, 18.86], [4.5, 0.05, 18.86], [3.0, 5.64, 19.03], [4.5, 3.31, 19.2], [1.51, 3.31, 19.2], [0.0, 7.78, 19.91], [5.99, 6.09, 20.63], [3.01, 1.8, 20.91], [0.02, 1.15, 21.27], [2.91, 4.46, 21.51], [0.0, 3.85, 21.8], [3.0, 7.44, 22.05], [2.96, 5.77, 22.82], [4.38, 2.26, 23.49], [1.44, 2.23, 23.87], [5.9, 7.88, 23.72], [1.37, 5.59, 23.75], [4.57, 5.56, 23.7], [3.06, 2.09, 24.76], [3.44, 0.43, 25.56], [5.93, 4.12, 25.35], [3.42, 3.53, 25.89], [2.39, 4.0, 47.96], [1.08, 5.98, 48.65], [5.81, 5.98, 46.42], [4.26, 4.0, 46.3], [2.79, 4.0, 44.2], [1.23, 5.98, 44.27], [5.82, 5.98, 42.15], [4.26, 4.0, 42.15], [2.82, 4.0, 40.06], [1.26, 5.98, 40.06], [5.82, 5.98, 37.97], [4.26, 4.0, 37.97], [2.82, 4.0, 35.88], [1.26, 5.98, 35.88], [5.82, 5.98, 33.79], [4.26, 4.0, 33.79], [2.82, 4.01, 31.71], [1.24, 5.98, 31.71], [5.86, 6.02, 29.57], [4.31, 4.01, 29.66], [2.56, 3.95, 27.87], [1.2, 6.02, 27.45], [2.39, 0.04, 47.96], [1.08, 2.02, 48.65], [5.81, 2.02, 46.42], [4.26, 0.04, 46.3], [2.79, 0.04, 44.2], [1.23, 2.02, 44.27], [5.82, 2.02, 42.15], [4.26, 0.04, 42.15], [2.82, 0.04, 40.06], [1.26, 2.02, 40.06], [5.82, 2.02, 37.97], [4.26, 0.04, 37.97], [2.82, 0.04, 35.88], [1.26, 2.02, 35.88], [5.82, 2.02, 33.79], [4.26, 0.04, 33.79], [2.81, 0.04, 31.7], [1.26, 2.02, 31.72], [5.81, 1.99, 29.64], [4.25, 0.03, 29.6], [2.68, 0.09, 27.61], [1.05, 1.98, 27.47]], "relaxed_positions_A": [[5.46, 5.89, 7.35], [3.14, 4.95, 7.92], [5.46, 0.85, 8.31], [5.96, 7.05, 8.68], [1.66, 3.4, 9.51], [4.47, 3.59, 9.64], [3.26, 1.13, 9.79], [4.79, 6.67, 10.09], [1.79, 6.82, 9.15], [0.08, 3.26, 10.5], [5.94, 1.65, 11.39], [3.02, 5.16, 11.54], [0.24, 4.55, 11.81], [2.93, 7.82, 12.15], [6.0, 7.21, 12.5], [3.04, 2.88, 12.7], [3.0, 1.22, 13.47], [4.51, 5.68, 14.18], [1.5, 5.68, 14.18], [0.0, 3.36, 14.35], [1.5, 1.04, 14.52], [4.51, 1.04, 14.52], [3.0, 5.5, 15.24], [3.0, 3.85, 16.04], [6.01, 7.45, 16.22], [3.0, 6.83, 16.53], [0.0, 2.17, 16.85], [3.0, 1.55, 17.16], [6.01, 5.15, 17.34], [0.0, 3.49, 18.14], [1.51, 0.05, 18.86], [4.5, 0.05, 18.86], [3.0, 5.64, 19.03], [4.5, 3.31, 19.2], [1.51, 3.31, 19.2], [0.0, 7.78, 19.91], [5.99, 6.08, 20.6], [3.01, 1.8, 20.92], [0.02, 1.14, 21.27], [2.92, 4.43, 21.52], [0.01, 3.85, 21.8], [3.02, 7.39, 21.96], [2.96, 5.76, 22.8], [4.38, 2.28, 23.48], [1.46, 2.25, 23.83], [5.88, 7.89, 23.75], [1.36, 5.61, 23.73], [4.56, 5.57, 23.7], [3.07, 2.1, 24.75], [3.47, 0.44, 25.52], [5.93, 4.12, 25.34], [3.42, 3.55, 25.87], [2.39, 4.01, 47.94], [1.08, 5.98, 48.64], [5.81, 5.98, 46.41], [4.26, 4.0, 46.29], [2.79, 4.0, 44.19], [1.23, 5.98, 44.25], [5.82, 5.98, 42.14], [4.26, 4.0, 42.14], [2.82, 4.0, 40.05], [1.26, 5.98, 40.05], [5.82, 5.98, 37.96], [4.26, 4.0, 37.96], [2.82, 4.0, 35.87], [1.26, 5.98, 35.87], [5.82, 5.98, 33.78], [4.26, 4.0, 33.78], [2.82, 4.01, 31.7], [1.24, 5.98, 31.68], [5.87, 6.02, 29.54], [4.31, 4.02, 29.62], [2.54, 3.96, 27.85], [1.19, 6.05, 27.39], [2.39, 0.05, 47.94], [1.08, 2.03, 48.64], [5.81, 2.02, 46.41], [4.26, 0.05, 46.29], [2.79, 0.05, 44.19], [1.23, 2.03, 44.25], [5.82, 2.02, 42.14], [4.26, 0.04, 42.14], [2.82, 0.04, 40.05], [1.26, 2.02, 40.05], [5.82, 2.02, 37.96], [4.26, 0.04, 37.96], [2.82, 0.04, 35.87], [1.26, 2.02, 35.87], [5.82, 2.02, 33.78], [4.26, 0.04, 33.78], [2.8, 0.03, 31.69], [1.26, 2.03, 31.69], [5.81, 1.98, 29.61], [4.24, 0.03, 29.59], [2.71, 0.09, 27.58], [1.05, 1.96, 27.43]], "largest_force_eV_per_A": 0.069}, "run_times": ["structure search with the learned potential PET-MAD and D3 (96 atoms): 275 s on 16 vCPUs (Intel Xeon).", "r²SCAN+rVV10 potentials and edges of a bulk crystal in our DFT code, 2 runs (2 to 13 atoms): 6 to 13 s each on 16 vCPUs (AMD EPYC, Intel Xeon).", "HSE06 band edges of a bulk crystal in our DFT code, 2 runs (2 to 13 atoms): 11 to 19 s each on 16 vCPUs (AMD EPYC, Intel Xeon).", "r²SCAN+rVV10 relaxation of a slab in our DFT code, 3 runs (44 to 96 atoms): 29 to 175 s each on 16 vCPUs (AMD EPYC).", "r²SCAN+rVV10 single point of a slab in our DFT code, 3 runs (44 to 96 atoms): 41 to 160 s each on 16 vCPUs (AMD EPYC, Intel Xeon)."]}